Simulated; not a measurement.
{"material": "Fd-3m MgAl₂O₄(100) on P4/nmm ThOS(001)", "family": "junctions of semiconductors and insulators", "design": {"substrate": "ThOS", "film": "MgAl2O4", "fit": 1}, "method": "One abrupt interface between two stoichiometric slabs in vacuum, at 0 K, with the film strained to the substrate. Indices are on the axes of each space group's standard setting. Each crystal was relaxed beforehand in r²SCAN+rVV10 in VASP. The learned potential PET-MAD ranked its faces and endings, and with D3 chose the arrangement, and but for magnetic metals and some other magnets set the film's thinning and inner displacements and each slab's far face, which DFT holds as they are. r²SCAN+rVV10 in our DFT code (PAW, 480 eV, dipole correction) relaxed up to 6 Å on each side of the interface, and the same atoms of each slab alone, for up to three pairs of endings. The values are those of the pair with the highest work of separation less the cost of its two cuts, which is the potential's less what the bare slabs gain in DFT. That pair's bare film is then compared, by its shape, with a table, made once beforehand, of the substrates that this library's calculations relaxed for the same cut of its face. Here the most like of them lies clearly above the lowest in a cell that tiles this one, of those with no more paired anions. So the film is also started from that lowest slab, strained to fit, and relaxed and run in the same way as the search's. It ends 0.80 J/m² lower, so the work of separation, the film's bare levels and the dipole are that film's. The field that carries the film's band edges to the interface in the joined cell is still fitted with the search's own film. Band edges are those of the unstrained bulk crystals in HSE06, plus any spin–orbit shift, lined up by the atoms' potentials in each slab's middle, and followed to the interface along any field there. The spin–orbit shifts of ThOS are from r²SCAN in VASP.", "check_against_measurements": {"summary": "The valence offsets were compared with published measurements on 103 pairs, whatever face was measured, and the conduction offsets on 40, many of them derived from measured gaps. They were 0.91 and 0.93 eV off (root mean square). Half of the valence offsets were within 0.38 eV, but 19 missed by over 1 eV, and the worst by 3.9 eV. Sorted afterwards, those with a face that is said to be made neutral by a partly filled plane, or with a warning of a field, did no better than predicting no change, and those with a gap of over 6 eV were about 1.2 eV off. The work and the dipole are unchecked. About a fifth of the library was added after this comparison: most of its magnets, ordered alloys and semimetals, every crystal of over 24 atoms, and those with Pr, Nd or a noble gas.", "properties": {"valence offset": {"bar": "missed, with a mean error in a change of 0.92 eV, against a bar of 0.35 and 1.76 for predicting no change", "least_change_taken_as_resolved": "0.95 eV"}, "conduction offset": {"bar": "missed, with a mean error in a change of 0.70 eV, against a bar of 0.35 and 1.42 for predicting no change", "least_change_taken_as_resolved": "0.95 eV"}}}, "known_limit": "Our DFT code often warns that a k-mesh, which is shifted off Γ, lacks the crystal's symmetry. For 107 bulk crystals with that warning, the HSE06 gaps were within 0.1 eV of VASP's. Its effect on the slabs is untested.", "warnings": ["Nothing tests how far the two crystals would react in time, or whether this interface could be grown. Other faces, endings or oxygen contents can give very different values."], "caution": "Some of these results are doubtful; see the notes after them.", "substrate": {"formula": "ThOS", "space_group": "P4/nmm", "lattice_lengths_A": [3.967, 3.967, 6.753], "face": "(001)", "cells_in_the_ending": 1, "outer_planes_before_relaxing": "S, Th at 1.1 Å, O₂ at 2.4 Å", "on_the_relaxed_bare_face": "each element's outermost atom lies at a depth of 0.0 Å for S, 1.2 Å for Th and 2.5 Å for O", "hse06_gap_eV": 1.85, "r2scan_rvv10_gap_without_spin_orbit_coupling_eV": 1.46, "spin_orbit_coupling_included": true, "bare_ionisation_energy_eV": 6.82, "bare_electron_affinity_eV": 4.97}, "film": {"formula": "MgAl2O4", "space_group": "Fd-3m", "lattice_lengths_A": [8.062, 8.062, 8.062], "face": "(100)", "cells_in_the_ending": 1, "outer_planes_before_relaxing": "AlO₂, Mg at 1.1 Å, Al₂O₄ at 2.1 Å (the cut goes through a plane of Al₂O₄, and leaves it partly filled, with AlO₂)", "on_the_relaxed_bare_face": "each element's outermost atom lies at a depth of 0.0 Å for O, 1.0 Å for Al and 1.2 Å for Mg", "note": "The lattice lengths are the unstrained crystal's, and the bare levels the strained film's.", "hse06_gap_eV": 7.27, "r2scan_rvv10_gap_without_spin_orbit_coupling_eV": 6.22, "spin_orbit_coupling_included": false, "bare_ionisation_energy_eV": 9.07, "bare_electron_affinity_eV": 1.8}, "fit": "1 cell of MgAl₂O₄(100) on 2 of ThOS(001), with [01-1] along [110], in 31.5 Å² and 111 atoms; the film is strained by −1.6% and −1.6% in the plane and +1.8% along its normal", "values": {"valence_offset_eV": null, "conduction_offset_eV": null, "work_of_separation_J_per_m2": null, "shortest_distance_across_A": null, "interface_dipole_eV": null, "alignment": null}, "standard_errors": {}, "definitions": {"valence_offset_eV": "The film's valence edge less the substrate's.", "conduction_offset_eV": "The film's conduction edge less the substrate's.", "work_of_separation_J_per_m2": "The energy to part the interface into two relaxed slabs, with the film still strained.", "shortest_distance_across_A": "The shortest distance between an atom of the substrate and one of the film.", "interface_dipole_eV": "How far joining raises the film's levels against the substrate's, from where a common vacuum level puts them."}, "search": ["ThOS ends, before relaxing and in one cell of its face, in S, Th at 1.1 Å, O₂ at 2.4 Å", "MgAl₂O₄ ends, before relaxing and in one cell of its face, in AlO₂, Mg at 1.1 Å, Al₂O₄ at 2.1 Å (the cut goes through a plane of Al₂O₄, and leaves it partly filled, with AlO₂)"], "other_endings": [], "bonding": null, "structure": {"cell_A": [[3.967, 3.967, 0.0], [-3.967, 3.967, 0.0], [0.0, 0.0, 60.48]], "symbols": "S Th O O Th S S Th O O Th S S Th O O Th S S Th O O Th S S Th O O Th S S Th O O Th S S Th O O Th S S Th O O Th S O Al O Mg O O Al Al O O Mg O O Al Al O O Mg O O Al Al O O Mg O O Al Al O O Mg O O Al Al O O Mg O O Al Al O O Mg O O Al Al O O Mg O O Al Al O O Mg O Al O", "substrate_atoms": 48, "positions_from_the_learned_potential_A": [[-1.99, 3.97, 7.61], [-0.0, 1.98, 8.74], [-3.96, 3.97, 10.07], [-1.98, 5.95, 10.07], [-1.98, 3.97, 11.41], [0.0, 1.98, 12.5], [-1.98, 3.97, 14.37], [0.0, 1.98, 15.46], [0.0, 0.0, 16.81], [1.98, 1.98, 16.81], [-1.98, 3.97, 18.16], [0.0, 1.98, 19.25], [-1.98, 3.97, 21.12], [0.0, 1.98, 22.21], [0.0, 0.0, 23.56], [1.98, 1.98, 23.56], [-1.98, 3.97, 24.91], [0.0, 1.98, 26.0], [-1.98, 3.97, 27.88], [0.0, 1.99, 28.95], [-3.95, 3.97, 30.31], [-1.99, 5.93, 30.3], [-2.0, 3.97, 31.69], [0.04, 1.98, 32.8], [1.98, 3.97, 7.61], [-0.0, 5.95, 8.74], [0.0, 3.97, 10.07], [-1.98, 1.98, 10.07], [1.98, 3.97, 11.41], [-0.0, 5.95, 12.5], [1.98, 3.97, 14.37], [-0.0, 5.95, 15.46], [0.0, 3.97, 16.81], [1.98, 5.95, 16.81], [1.98, 3.97, 18.16], [-0.0, 5.95, 19.25], [1.98, 3.97, 21.12], [-0.0, 5.95, 22.21], [0.0, 3.97, 23.56], [1.98, 5.95, 23.56], [1.98, 3.97, 24.91], [-0.0, 5.95, 26.0], [1.98, 3.97, 27.88], [-0.0, 5.95, 28.96], [-0.01, 3.96, 30.31], [-1.97, 2.0, 30.3], [2.0, 3.98, 31.59], [-0.04, 6.0, 32.77], [-1.79, 2.56, 52.87], [-2.19, 4.02, 52.23], [1.14, 1.62, 52.3], [-0.84, 1.48, 51.67], [-0.18, 6.08, 50.61], [-1.79, 4.22, 50.48], [1.93, 2.25, 50.57], [0.05, 4.32, 50.22], [0.08, 2.42, 50.19], [1.91, 4.17, 50.48], [-3.0, 3.13, 49.4], [0.21, 4.2, 48.41], [1.95, 2.38, 48.52], [2.09, 4.23, 48.35], [0.07, 2.26, 48.34], [-0.01, 0.35, 48.24], [-1.82, 2.15, 48.22], [-0.96, 5.26, 47.32], [-0.02, 2.15, 46.43], [2.16, 4.32, 46.43], [-1.9, 2.24, 46.3], [0.08, 0.26, 46.3], [0.18, 6.31, 46.17], [-2.0, 4.14, 46.17], [1.07, 3.24, 45.28], [-3.79, 4.13, 44.38], [-2.0, 2.34, 44.38], [-1.9, 4.23, 44.25], [0.08, 6.21, 44.25], [-0.01, 4.33, 44.12], [-1.81, 6.12, 44.12], [-0.91, 1.25, 43.23], [-0.02, 6.12, 42.33], [-1.81, 4.32, 42.33], [2.06, 2.24, 42.2], [0.08, 4.23, 42.2], [0.18, 2.34, 42.07], [1.96, 4.14, 42.07], [-2.9, 3.24, 41.17], [0.17, 4.13, 40.28], [1.97, 2.34, 40.28], [2.06, 4.23, 40.15], [0.08, 2.25, 40.15], [-0.01, 0.36, 40.02], [-1.81, 2.15, 40.02], [-0.95, 5.18, 39.13], [-0.02, 2.15, 38.22], [2.16, 4.32, 38.23], [-1.9, 2.24, 38.1], [0.09, 0.27, 38.11], [0.17, 6.31, 38.04], [-2.02, 4.1, 37.94], [1.12, 3.19, 37.06], [-3.85, 4.08, 36.12], [-2.06, 2.29, 36.17], [-1.98, 4.21, 35.92], [-0.01, 6.18, 36.23], [0.01, 4.33, 35.91], [-1.77, 6.02, 35.99], [-1.04, 1.15, 34.94], [-1.7, 3.92, 34.08], [0.08, 4.08, 34.14], [1.79, 4.07, 33.83]], "relaxed_positions_A": [[-1.99, 3.97, 7.61], [-0.0, 1.98, 8.74], [-3.96, 3.97, 10.07], [-1.98, 5.95, 10.07], [-1.98, 3.97, 11.41], [0.0, 1.98, 12.5], [-1.98, 3.97, 14.37], [0.0, 1.98, 15.46], [0.0, 0.0, 16.81], [1.98, 1.98, 16.81], [-1.98, 3.97, 18.16], [0.0, 1.98, 19.25], [-1.98, 3.97, 21.12], [0.0, 1.98, 22.21], [0.0, 0.0, 23.56], [1.98, 1.98, 23.56], [-1.98, 3.97, 24.91], [0.0, 1.98, 26.0], [-1.98, 3.97, 27.88], [0.0, 1.99, 28.95], [-3.95, 3.98, 30.32], [-1.99, 5.94, 30.3], [-2.0, 3.97, 31.7], [0.04, 1.99, 32.83], [1.98, 3.97, 7.61], [-0.0, 5.95, 8.74], [0.0, 3.97, 10.07], [-1.98, 1.98, 10.07], [1.98, 3.97, 11.41], [0.0, 5.95, 12.5], [1.98, 3.97, 14.37], [0.0, 5.95, 15.46], [0.0, 3.97, 16.81], [1.98, 5.95, 16.81], [1.98, 3.97, 18.16], [0.0, 5.95, 19.25], [1.98, 3.97, 21.12], [0.0, 5.95, 22.21], [0.0, 3.97, 23.56], [1.98, 5.95, 23.56], [1.98, 3.97, 24.91], [0.0, 5.95, 26.0], [1.98, 3.97, 27.88], [0.0, 5.95, 28.96], [-0.01, 3.96, 30.31], [-1.97, 2.0, 30.3], [2.0, 3.98, 31.6], [-0.03, 6.0, 32.79], [-1.79, 2.56, 52.9], [-2.19, 4.01, 52.26], [1.14, 1.61, 52.33], [-0.84, 1.47, 51.69], [-0.18, 6.07, 50.64], [-1.79, 4.22, 50.51], [1.93, 2.24, 50.6], [0.05, 4.31, 50.25], [0.08, 2.42, 50.22], [1.91, 4.16, 50.51], [-3.0, 3.12, 49.43], [0.21, 4.19, 48.44], [1.95, 2.37, 48.55], [2.09, 4.22, 48.38], [0.07, 2.25, 48.37], [-0.01, 0.35, 48.26], [-1.82, 2.14, 48.25], [-0.96, 5.25, 47.35], [-0.02, 2.15, 46.46], [2.16, 4.32, 46.46], [-1.91, 2.24, 46.33], [0.08, 0.26, 46.33], [0.17, 6.3, 46.2], [-2.0, 4.13, 46.2], [1.07, 3.23, 45.3], [-3.8, 4.13, 44.41], [-2.0, 2.34, 44.41], [-1.91, 4.22, 44.28], [0.08, 6.21, 44.28], [-0.02, 4.32, 44.15], [-1.81, 6.11, 44.15], [-0.92, 1.25, 43.25], [-0.02, 6.11, 42.36], [-1.81, 4.32, 42.36], [2.06, 2.24, 42.23], [0.08, 4.22, 42.23], [0.17, 2.33, 42.1], [1.96, 4.13, 42.1], [-2.9, 3.23, 41.2], [0.17, 4.13, 40.31], [1.97, 2.34, 40.31], [2.06, 4.22, 40.18], [0.08, 2.24, 40.18], [-0.02, 0.35, 40.05], [-1.81, 2.14, 40.05], [-0.95, 5.18, 39.15], [-0.02, 2.14, 38.24], [2.16, 4.31, 38.25], [-1.9, 2.24, 38.11], [0.08, 0.27, 38.13], [0.16, 6.3, 38.06], [-2.02, 4.09, 37.96], [1.11, 3.19, 37.07], [-3.85, 4.08, 36.14], [-2.07, 2.28, 36.18], [-1.98, 4.2, 35.93], [-0.01, 6.18, 36.24], [0.0, 4.31, 35.92], [-1.77, 6.01, 36.01], [-1.04, 1.15, 34.94], [-1.71, 3.93, 34.08], [0.08, 4.08, 34.15], [1.8, 4.07, 33.84]], "largest_force_eV_per_A": 0.045}, "notes_on_the_results": {"warnings": ["MgAl₂O₄'s bare levels, and so the dipole, are those of its partly filled plane, and may be far from a real surface's. So may the line-up, where the crystals hardly bond.", "Alone, the slab of MgAl₂O₄ has rearranged, moving an atom of O by 2.8 Å. Its bare levels are that slab's, and the work is measured against it.", "The joined cell is the search's own, and wasn't started again from the lower bare film, so it may not be the lowest. A lower one would have a higher work, and could have another line-up and dipole.", "The comparison with measurements had each search's own bare slabs and joined cell, so it doesn't test a work that is found this way."], "why_null": "Values of valence_offset_eV, conduction_offset_eV, work_of_separation_J_per_m2, shortest_distance_across_A, interface_dipole_eV, alignment and bonding that aren't known to be sound are left out."}, "run_times": ["structure search with the learned potential PET-MAD and D3 (111 atoms): 272 s on 16 vCPUs (AMD EPYC).", "r²SCAN+rVV10 potentials and edges of a bulk crystal in our DFT code, 2 runs (6 to 14 atoms): 4 to 9 s each on 16 vCPUs (AMD EPYC, Intel Xeon).", "HSE06 band edges of a bulk crystal in our DFT code, 2 runs (6 to 14 atoms): 6 to 11 s each on 16 vCPUs (AMD EPYC, Intel Xeon).", "r²SCAN+rVV10 relaxation of a slab in our DFT code, 3 runs (48 to 111 atoms): 68 to 401 s each on 16 vCPUs (Intel Xeon).", "r²SCAN+rVV10 single point of a slab in our DFT code, 3 runs (48 to 111 atoms): 33 to 136 s each on 16 vCPUs (Intel Xeon).", "r²SCAN+rVV10 relaxation of the film that starts from the table's slab in our DFT code (63 atoms): 142 s on 16 vCPUs (Intel Xeon).", "r²SCAN+rVV10 single point of the film that starts from the table's slab in our DFT code (63 atoms): 41 s on 16 vCPUs (Intel Xeon).", "HSE06 band edges of ThOS, at listed points and over the zone, in our DFT code (6 atoms): 12 s on 16 vCPUs (AMD EPYC).", "HSE06 band edges of MgAl₂O₄, at listed points and over the zone, in our DFT code (14 atoms): 17 s on 16 vCPUs (AMD EPYC)."]}